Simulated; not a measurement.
{"property": "wetting of a surface by a metal: the energies of its first pseudomorphic layers", "metal": "Al", "substrate": "Pd(100)", "series": ["Whole layers on Pd(100), by the metal", "Whole layers of Al, by the substrate"], "slab": "The slab was cut from the bulk crystal, and its lowest 2 atoms are held. Its cell has 9 atoms.", "method": "Plane-wave PAW DFT, with a dipole correction, a 17×17 k-mesh and 0.15 eV of Gaussian smearing, from which the energies are extrapolated to none. r²SCAN+rVV10 (cutoff 450 eV) chose the structures. PBEsol (420 eV), rev-vdW-DF2 (420 eV) and RPBE (420 eV) relaxed those again wherever they give a value, with no wider search. Each of these has its own lattice constant. In the DFT code each final energy had a search for lower electronic states with collinear spins, which doesn't try every magnetic order. There is no spin–orbit, zero-point or thermal term, and no vibrations were calculated. The free atom is in each method's lowest state, which needn't be the real atom's.", "search": "Each layer has one atom in the face's smallest cell. It was relaxed from each deep hollow of the best stack so far. Each method then relaxed the best again from a shifted start with no symmetry, while the other places may be saddles. The buried layer began as the first, with its atom and the substrate's top one swapped. The face's smallest cell allows nothing with a longer period, such as a slightly denser or looser layer, a dislocation, a ripple, or an alloy or antiferromagnetic order within a layer, any of which could lie lower. The clean face is unreconstructed too, which favours wetting where the real one reconstructs.", "definitions": "A layer's energy is the best stack's with it less the best without it, for each atom, over the unstrained bulk metal. If the first is negative, a whole layer is lower than large islands on this bare surface, so the metal wets it in equilibrium. If it's positive, this pseudomorphic layer alone doesn't wet.", "known_errors": "This method missed our own mark against measurements. In r²SCAN+rVV10 the first layer's sign gave the observed growth in 29 of 35 pairs, and wrongly said 'wets' in 1 and 'does not wet' in 5, while guessing that metals alone are wetted gets 29. Most of the latter misses are cobalt's. Real growth needn't be in equilibrium, and no nitride or carbide was among those pairs. On twelve of their own faces, metals' layers, which should be zero, were within 0.04 eV of it (about 1% of their cohesive energies). The smallest cell can hold a layer that isn't stable. Growing a stack layer by layer can miss a lower one. ", "doubts": ["Some of these results are doubtful; see the notes after them."], "layers'_energies_over_the_bulk_metal_eV": {"layer 1": {"r²SCAN+rVV10": -1.26, "PBEsol": -1.29, "rev-vdW-DF2": -1.26, "RPBE": -1.08}, "layer 2": {"r²SCAN+rVV10": -0.24, "PBEsol": -0.22, "rev-vdW-DF2": -0.24, "RPBE": -0.23}, "layer 3": {"r²SCAN+rVV10": 0.0, "PBEsol": -0.01, "rev-vdW-DF2": -0.01, "RPBE": -0.01}}, "agreement_on_the_sign": {"layer 1": "all 4 methods agree", "layer 2": "all 4 methods agree", "layer 3": "too close to tell, as a value is within 0.04 eV of zero"}, "first_layer's_change_of_the_surface_energy_J_per_m2": {"r²SCAN+rVV10": -2.66, "PBEsol": -2.74, "rev-vdW-DF2": -2.63, "RPBE": -2.18}, "first_layer's_binding_against_free_atoms_eV": {"r²SCAN+rVV10": 5.0, "PBEsol": 5.09, "rev-vdW-DF2": 4.6, "RPBE": 4.23}, "first_layer_buried_under_the_substrate's_top_layer_over_lying_on_it_eV": {"r²SCAN+rVV10": -1.2, "PBEsol": -1.21, "rev-vdW-DF2": -1.18, "RPBE": -1.31}, "free_atom's_unpaired_electrons": {"r²SCAN+rVV10": 1.0, "PBEsol": 1.0, "rev-vdW-DF2": 1.0, "RPBE": 1.0}, "bulk_metal_cohesive_energy_eV": {"r²SCAN+rVV10": 3.74, "PBEsol": 3.81, "rev-vdW-DF2": 3.35, "RPBE": 3.16}, "in_r²SCAN+rVV10": {"surface_cell_ang": [[2.751, 0.0], [0.0, 2.751]], "bulk_metal": "fcc, with a = 3.990 Å", "principal_strains_of_the_layers_percent": {"against its own fcc (100)": [-2.5, -2.5]}, "clean_slab": {"work_function_eV": 5.13}, "with 1 layer": {"neighbours_beneath_from_the_first_layer_up": ["4 Pd at 2.54 Å, and straight above Pd at a depth of 3.67 Å"], "bader_charges_from_the_first_layer_up_e": [1.25], "Hirshfeld_moments_from_the_first_layer_up_muB": [0.01], "work_function_eV": 4.61, "atoms_ang": ["Pd 0.000 0.000 2.000", "Pd 1.376 1.376 3.945", "Pd 0.000 0.000 5.886", "Pd 1.376 1.376 7.840", "Pd 0.000 0.000 9.794", "Pd 1.376 1.376 11.742", "Pd 0.000 0.000 13.683", "Pd 1.376 1.376 15.644", "Pd 0.000 0.000 17.679", "Al 1.376 1.376 19.316"]}, "with 2 layers": {"neighbours_beneath_from_the_first_layer_up": ["4 Pd at 2.55 Å, and straight above Pd at a depth of 3.69 Å", "4 Al at 2.85 Å, and straight above Pd at a depth of 3.74 Å"], "bader_charges_from_the_first_layer_up_e": [1.25, -0.05], "Hirshfeld_moments_from_the_first_layer_up_muB": [0.0, 0.0], "work_function_eV": 4.66, "atoms_ang": ["Pd 0.000 0.000 2.000", "Pd 1.376 1.376 3.945", "Pd 0.000 0.000 5.886", "Pd 1.376 1.376 7.840", "Pd 0.000 0.000 9.794", "Pd 1.376 1.376 11.742", "Pd 0.001 0.001 13.685", "Pd 1.376 1.376 15.648", "Pd 0.001 0.001 17.684", "Al 1.376 1.376 19.334", "Al 2.752 2.752 21.422"]}, "with 3 layers": {"neighbours_beneath_from_the_first_layer_up": ["4 Pd at 2.55 Å, and straight above Pd at a depth of 3.68 Å", "4 Al at 2.87 Å, and straight above Pd at a depth of 3.75 Å", "4 Al at 2.87 Å, and straight above Al at a depth of 4.22 Å"], "bader_charges_from_the_first_layer_up_e": [1.28, -0.07, 0.01], "Hirshfeld_moments_from_the_first_layer_up_muB": [0.0, 0.0, 0.0], "work_function_eV": 4.44, "atoms_ang": ["Pd 0.000 0.000 2.000", "Pd 1.376 1.376 3.945", "Pd 0.001 0.001 5.886", "Pd 1.376 1.376 7.841", "Pd 0.001 0.001 9.794", "Pd 1.377 1.377 11.741", "Pd 0.002 0.002 13.685", "Pd 1.378 1.378 15.648", "Pd 0.002 0.002 17.685", "Al 1.378 1.378 19.328", "Al 2.753 2.753 21.435", "Al 4.129 4.129 23.545"]}, "with the buried layer": {"top_atoms_ang": ["Pd 0.000 0.000 13.701", "Pd 1.376 1.376 15.733", "Al 0.000 0.000 17.415", "Pd 1.376 1.376 19.032"]}}, "notes_on_the_results": {"doubts": ["The program questioned the state or energy of the stack of 1 in RPBE (unconfirmed_state), the stack of 3 in RPBE (unconfirmed_state), the buried layer in RPBE (unconfirmed_state) and the clean slab in RPBE (unconfirmed_state).", "The clean slab is magnetic in r²SCAN+rVV10 and RPBE, which may be an artefact, and the energies there include whatever of that magnetism the metal quenches."]}, "run_times": ["r²SCAN+rVV10 relaxation of a bulk metal in the DFT code, 2 runs (1 atoms): 7 to 9 s each on 8 vCPUs (AMD EPYC).", "r²SCAN+rVV10 relaxation of a clean slab (9 atoms): 262 s on 16 vCPUs (AMD EPYC).", "r²SCAN+rVV10 relaxation of whole layers, with the search for lower states, in the DFT code, 4 runs (10 to 12 atoms): 234 to 468 s each on 8 vCPUs (AMD EPYC).", "r²SCAN+rVV10 relaxation of whole layers from a shifted start, with no symmetry, in the DFT code, 8 runs (10 to 12 atoms): 130 to 216 s each on 8 vCPUs (AMD EPYC, Intel Xeon).", "PBEsol relaxation of a bulk metal in the DFT code, 2 runs (1 atoms): 5 to 7 s each on 8 vCPUs (AMD EPYC).", "PBEsol relaxation of a clean slab (9 atoms): 21 s on 16 vCPUs (AMD EPYC).", "PBEsol relaxation of whole layers, with the search for lower states, in the DFT code, 4 runs (10 to 12 atoms): 128 to 184 s each on 8 vCPUs (AMD EPYC, Intel Xeon).", "PBEsol relaxation of whole layers from a shifted start, with no symmetry, in the DFT code, 4 runs (10 to 12 atoms): 60 to 76 s each on 8 vCPUs (AMD EPYC).", "rev-vdW-DF2 relaxation of a bulk metal in the DFT code, 2 runs (1 atoms): 6 to 9 s each on 8 vCPUs (AMD EPYC).", "rev-vdW-DF2 relaxation of a clean slab (9 atoms): 27 s on 16 vCPUs (AMD EPYC).", "rev-vdW-DF2 relaxation of whole layers, with the search for lower states, in the DFT code, 4 runs (10 to 12 atoms): 129 to 202 s each on 8 vCPUs (AMD EPYC).", "rev-vdW-DF2 relaxation of whole layers from a shifted start, with no symmetry, in the DFT code, 4 runs (10 to 12 atoms): 48 to 94 s each on 8 vCPUs (AMD EPYC).", "RPBE relaxation of a bulk metal in the DFT code, 2 runs (1 atoms): 6 to 12 s each on 8 vCPUs (AMD EPYC).", "RPBE relaxation of a clean slab (9 atoms): 18 s on 16 vCPUs (AMD EPYC).", "RPBE relaxation of whole layers, with the search for lower states, in the DFT code, 4 runs (10 to 12 atoms): 143 to 251 s each on 8 vCPUs (AMD EPYC).", "RPBE relaxation of whole layers from a shifted start, with no symmetry, in the DFT code, 4 runs (10 to 12 atoms): 77 to 123 s each on 8 vCPUs (AMD EPYC).", "r²SCAN+rVV10 single point of a clean slab, with the search for lower states, in the DFT code (9 atoms): 216 s on 16 vCPUs (AMD EPYC).", "r²SCAN+rVV10 states of a free atom in the DFT code (1 atoms): 222 s on 8 vCPUs (AMD EPYC).", "PBEsol single point of a clean slab, with the search for lower states, in the DFT code (9 atoms): 96 s on 16 vCPUs (AMD EPYC).", "PBEsol states of a free atom in the DFT code (1 atoms): 65 s on 8 vCPUs (AMD EPYC).", "rev-vdW-DF2 single point of a clean slab, with the search for lower states, in the DFT code (9 atoms): 69 s on 16 vCPUs (AMD EPYC).", "rev-vdW-DF2 states of a free atom in the DFT code (1 atoms): 147 s on 8 vCPUs (AMD EPYC).", "RPBE single point of a clean slab, with the search for lower states, in the DFT code (9 atoms): 121 s on 16 vCPUs (AMD EPYC).", "RPBE states of a free atom in the DFT code (1 atoms): 41 s on 8 vCPUs (AMD EPYC)."]}